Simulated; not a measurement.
{"series": "Reactions with Al(CH3)2Cl in the gas: exchange of ligands, by its Al–Cl, at a precursor's Br", "what_changes": "the precursor, which may be a fragment of one or the product of its earlier exchanges, and may never have been made", "about": "These values are gathered from the members' own records, and the series may have further members that aren't given here. A pair of members is compared in the methods that have both. The methods disagree on it if two put it in opposite orders, each by more than any stated margin, and it's otherwise too close to tell if one is within that margin. Signs are counted likewise. A percentage is null where the mean size is within the margin. Agreement between methods doesn't show that they're right.", "quantities": [{"quantity": "the reaction's enthalpy at 298 K, in kJ/mol", "methods_and_checks": ["Single points in def2-TZVPD in PySCF, on ωB97X-D3(BJ) structures (or in a few cases ωB97X-V's) that the learned potential OrbMol-v2 proposed, with harmonic thermal terms. Each is one reaction of free molecules in the gas, which was listed by rule, and the pair may react faster in another way. Against measurements on small molecules, ωB97M-V missed three of our five marks. Its reaction enthalpies are off by 7 kJ/mol on average (8%) in 27 cases with no transition metal, which passed, and by 20 (24%) in 14 with one, which missed. Its 16 rates of abstraction are off threefold on average, which passed. Its 12 other rates are off twentyfold, and their changes between like cases by 106%, which missed. The worst are its only two of transition metals: Ti(NMe2)4 with NH3 is ten million times too slow, for no known reason, and Fe(CO)4 with H2, which changes spin, 20,000 times too fast. Its 20 activation energies are off by 7 kJ/mol (42%), which missed. In that order CCSD(T), which lacks that Ti case, is off by 6%, 16%, elevenfold, eightfold and 21%. Four more cases have no calculated rate. Nearly all the rates are of silanes and germanes, and none is of Mo, W, Ru, Rh or Ir, nor of an exchange between centres, a silylation, an addition to an oxo or a transfer of O."], "members": [{"member": "BBr3 + Al(CH3)2Cl → BBr2Cl + Al(CH3)2Br", "note": "Its own record has doubts.", "ωB97M-V": -10.7, "PW6B95-D3(BJ)": -10.1, "PBE0-D3(BJ)": -10.7, "r²SCAN-D4": -9.8}, {"member": "MoBr4 + Al(CH3)2Cl → MoBr3Cl + Al(CH3)2Br (MoBr4 as a triplet) (MoBr3Cl as a triplet)", "ωB97M-V": 7.1, "PW6B95-D3(BJ)": 9.5, "PBE0-D3(BJ)": 7.8, "r²SCAN-D4": 8.0}, {"member": "MoO2Br2 + Al(CH3)2Cl → MoO2BrCl + Al(CH3)2Br", "ωB97M-V": 5.1, "PW6B95-D3(BJ)": 6.7, "PBE0-D3(BJ)": 5.2, "r²SCAN-D4": 5.5}, {"member": "NbBr5 + Al(CH3)2Cl → NbBr4Cl + Al(CH3)2Br", "ωB97M-V": -0.6, "PW6B95-D3(BJ)": 2.9, "PBE0-D3(BJ)": 1.2, "r²SCAN-D4": 0.4}, {"member": "ScBr3 + Al(CH3)2Cl → ScBr2Cl + Al(CH3)2Br", "note": "Its own record has doubts.", "ωB97M-V": 1.1, "PW6B95-D3(BJ)": 2.1, "PBE0-D3(BJ)": 1.2, "r²SCAN-D4": 2.2}, {"member": "SiBr4 + Al(CH3)2Cl → SiBr3Cl + Al(CH3)2Br", "ωB97M-V": -5.1, "PW6B95-D3(BJ)": -3.9, "PBE0-D3(BJ)": -4.4, "r²SCAN-D4": -4.8}, {"member": "TaBr5 + Al(CH3)2Cl → TaBr4Cl + Al(CH3)2Br", "ωB97M-V": -3.4, "PW6B95-D3(BJ)": -0.3, "PBE0-D3(BJ)": -1.9, "r²SCAN-D4": -2.7}, {"member": "TiBr4 + Al(CH3)2Cl → TiBr3Cl + Al(CH3)2Br", "ωB97M-V": 0.2, "PW6B95-D3(BJ)": 2.7, "PBE0-D3(BJ)": 1.0, "r²SCAN-D4": 1.7}, {"member": "WBr5 + Al(CH3)2Cl → WBr4Cl + Al(CH3)2Br", "note": "Its own record has doubts.", "ωB97M-V": 0.0, "PW6B95-D3(BJ)": 3.1, "PBE0-D3(BJ)": 1.3, "r²SCAN-D4": 0.5}], "agreement": {"margin": 4.0, "all methods": {"on_each_member's_sign": {"agree": 3, "disagree": 0, "too_close_to_tell": 6}, "on_each_pair's_order": {"agree": 20, "disagree": 0, "too_close_to_tell": 16}}, "PW6B95-D3(BJ) against ωB97M-V": {"on_each_member's_sign": {"agree": 3, "disagree": 0, "too_close_to_tell": 6}, "on_each_pair's_order": {"agree": 20, "disagree": 0, "too_close_to_tell": 16}, "mean_difference": 2.11, "mean_absolute_difference_as_percent_of_the_mean_size": null, "mean_absolute_difference_in_changes_between_members_as_percent_of_their_mean_size": 20.3}, "PBE0-D3(BJ) against ωB97M-V": {"on_each_member's_sign": {"agree": 4, "disagree": 0, "too_close_to_tell": 5}, "on_each_pair's_order": {"agree": 21, "disagree": 0, "too_close_to_tell": 15}, "mean_difference": 0.778, "mean_absolute_difference_as_percent_of_the_mean_size": null, "mean_absolute_difference_in_changes_between_members_as_percent_of_their_mean_size": 12.5}, "r²SCAN-D4 against ωB97M-V": {"on_each_member's_sign": {"agree": 4, "disagree": 0, "too_close_to_tell": 5}, "on_each_pair's_order": {"agree": 23, "disagree": 0, "too_close_to_tell": 13}, "mean_difference": 0.811, "mean_absolute_difference_as_percent_of_the_mean_size": null, "mean_absolute_difference_in_changes_between_members_as_percent_of_their_mean_size": 7.3}}}, {"quantity": "the enthalpy of the fastest path's highest saddle over the free reactants at 298 K, in kJ/mol", "methods_and_checks": ["Single points in def2-TZVPD in PySCF, on ωB97X-D3(BJ) structures (or in a few cases ωB97X-V's) that the learned potential OrbMol-v2 proposed, with harmonic thermal terms. Each is one reaction of free molecules in the gas, which was listed by rule, and the pair may react faster in another way. Against measurements on small molecules, ωB97M-V missed three of our five marks. Its reaction enthalpies are off by 7 kJ/mol on average (8%) in 27 cases with no transition metal, which passed, and by 20 (24%) in 14 with one, which missed. Its 16 rates of abstraction are off threefold on average, which passed. Its 12 other rates are off twentyfold, and their changes between like cases by 106%, which missed. The worst are its only two of transition metals: Ti(NMe2)4 with NH3 is ten million times too slow, for no known reason, and Fe(CO)4 with H2, which changes spin, 20,000 times too fast. Its 20 activation energies are off by 7 kJ/mol (42%), which missed. In that order CCSD(T), which lacks that Ti case, is off by 6%, 16%, elevenfold, eightfold and 21%. Four more cases have no calculated rate. Nearly all the rates are of silanes and germanes, and none is of Mo, W, Ru, Rh or Ir, nor of an exchange between centres, a silylation, an addition to an oxo or a transfer of O."], "members": [{"member": "BBr3 + Al(CH3)2Cl → BBr2Cl + Al(CH3)2Br", "note": "Its own record has doubts.", "ωB97M-V": -21.8, "PW6B95-D3(BJ)": -22.4, "PBE0-D3(BJ)": -24.3, "r²SCAN-D4": -19.3}, {"member": "SiBr4 + Al(CH3)2Cl → SiBr3Cl + Al(CH3)2Br", "ωB97M-V": 59.5, "PW6B95-D3(BJ)": 50.3, "PBE0-D3(BJ)": 49.7, "r²SCAN-D4": 58.7}], "agreement": {"margin": 4.0, "all methods": {"on_each_member's_sign": {"agree": 2, "disagree": 0}, "on_each_pair's_order": {"agree": 1, "disagree": 0}}, "PW6B95-D3(BJ) against ωB97M-V": {"on_each_member's_sign": {"agree": 2, "disagree": 0}, "on_each_pair's_order": {"agree": 1, "disagree": 0}, "mean_difference": -4.9, "mean_absolute_difference_as_percent_of_the_mean_size": 12.1, "mean_absolute_difference_in_changes_between_members_as_percent_of_their_mean_size": 10.6}, "PBE0-D3(BJ) against ωB97M-V": {"on_each_member's_sign": {"agree": 2, "disagree": 0}, "on_each_pair's_order": {"agree": 1, "disagree": 0}, "mean_difference": -6.15, "mean_absolute_difference_as_percent_of_the_mean_size": 15.1, "mean_absolute_difference_in_changes_between_members_as_percent_of_their_mean_size": 9.0}, "r²SCAN-D4 against ωB97M-V": {"on_each_member's_sign": {"agree": 2, "disagree": 0}, "on_each_pair's_order": {"agree": 1, "disagree": 0}, "mean_difference": 0.85, "mean_absolute_difference_as_percent_of_the_mean_size": 4.1, "mean_absolute_difference_in_changes_between_members_as_percent_of_their_mean_size": 4.1}}}]}